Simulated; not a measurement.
{"formula": "Sr6Al7O16F", "space_group": "I-42d", "property": "surface energy and band edges", "of": {"face": "(1 0 1)", "terminations": ["O, with O at 0.09 Å and Sr2Al at 0.56 Å beneath it as cut", "Sr, with AlO at 0.15 Å beneath it as cut"]}, "method": {"name": "r²SCAN on a slab", "program": "dft"}, "notes": ["The cut breaks 11.2 Sr–O (2.44 to 2.94 Å) and 3.7 Al–O (1.75 to 1.77 Å) bonds per nm², for the two new faces together.", "The slab's two sides differ, so its energy and stress are their means, and any pair of numbers is in the order of the terminations.", "The slab is bare and stoichiometric. A learned potential (PET-OMat) chose its cut.", "The remaining notes are on the crystal's structure and ground state.", "The gap in r²SCAN is typically 20 to 30% too narrow, by our tests."], "caution": "Some of these results are doubtful; see the notes after them.", "structure": {"cell": {"a": 12.376, "c": 12.187}, "sites": [["Sr", "8c", 0, 0, 0.2993], ["Sr", "8d", 0.1057, 0.25, 0.125], ["Sr", "8d", 0.6403, 0.25, 0.125], ["Al", "4a", 0, 0, 0], ["Al", "8d", 0.3731, 0.25, 0.125], ["Al", "16e", 0.0163, 0.7301, 0.392], ["O", "16e", 0.0378, 0.2021, 0.7262], ["O", "16e", 0.048, 0.6021, 0.3373], ["O", "16e", 0.0669, 0.1907, 0.3119], ["O", "16e", 0.1474, 0.7153, 0.8309], ["F", "4b", 0, 0, 0.5]], "relaxed_in": "r²SCAN", "starting_structure": "a guess, made by putting other elements into another crystal's structure, and relaxing or resizing it with learned potentials", "slab": {"atoms": 180, "thickness_A": 26.1, "surface_cell": {"a": 10.66, "b": 10.66, "gamma": 109.1}}}, "values": {"mean_surface_energy_J_per_m2": null, "ionisation_energy_eV": null, "electron_affinity_eV": null}, "ground_state": {"method": "r²SCAN", "program": "dft", "energy_above_hull_meV_per_atom": 1, "magnetic_order": "none"}, "notes_on_the_results": {"notes": ["As cut, the slab has an electric field inside, from a polar cut or from charge that passes between its sides, and it wasn't relaxed. Another termination of this face needn't have one. Such a field tilts a slab's levels, and makes its energy depend on its thickness. So its figures are unreliable, and none is given as a value."], "on_the_method": {"known_error": "None applies, since it gives no value."}}, "run_times": {"this_property": ["The learned potential PET-OMat, first guess at the structure, which DFT may not use (60 atoms): 20 s on 4 vCPUs (AMD EPYC).", "The learned potential PET-OMat, screening and relaxations of candidate slabs, 6 runs: from 2.7 min (at most 128 atoms, 1 face) to 12 min (at most 200 atoms, 6 faces) on 16 vCPUs, summing to 45 min.", "r²SCAN single point, 21 runs: from 31 s (120 atoms, 4 k-points, cell with vacuum) to 28 min (180 atoms, 36 k-points, cell with vacuum) on 16 vCPUs, summing to 1.9 h.", "r²SCAN single point, 5 runs (60 atoms): from 70 s (16 k-points) to 2.2 min (14 k-points) on 4 vCPUs (Intel Xeon), summing to 7.7 min.", "r²SCAN single point (300 atoms, 15 k-points, cell with vacuum): 17 min on 32 vCPUs (Intel Xeon).", "r²SCAN relaxation in a fixed cell, 5 runs (cell with vacuum): from 75 s to 3.4 min (both of those: 120 atoms, 4 k-points, 8 steps) on 16 vCPUs, summing to 11 min.", "r²SCAN single point with band energies, 2 runs (180 atoms, bands at 14 k-points, cell with vacuum): 3.5 min (4 k-points) and 14 min (25 k-points) on 16 vCPUs.", "r²SCAN single point with band energies (60 atoms, 2×2×2 k-mesh, bands at 1 k-point): 32 s on 4 vCPUs (Intel Xeon).", "HSE06 single point (60 atoms, 2×2×2 k-mesh): 25 s on 32 vCPUs (Intel Xeon).", "HSE06 single point, 2 runs (120 atoms, 4 k-points, cell with vacuum): 4.3 to 7.2 min each on 16 vCPUs.", "Together these used 63 vCPU-hours.", "These runs were for 7 cuts of its faces together."]}}